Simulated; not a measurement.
{"formula": "SrDyAl3O7", "space_group": "Cmm2", "property": "refractive index and optical absorption", "method": {"name": "r²SCAN by independent particles, moved to HSE06's gap, without excitons, local fields, phonons or spin–orbit coupling", "program": "our DFT code", "known_error": "We have no test with 4f electrons held in the core, and in our tests on 54 other crystals with direct gaps over 1.2 eV, it missed the refractive index measured below the gap by 3% on average."}, "notes": ["The 4f electrons of Dy are held in the core, so every transition from or to them is missing, and the real crystal can absorb light below these onsets.", "The remaining notes are on the crystal's structure and ground state.", "Dy is calculated as trivalent, with its 4f electrons held in the core, so their moment and levels are left out. Its PAW file is pslibrary's, regenerated with an added f projector that was set by agreement with VASP.", "The gap in r²SCAN is usually too narrow, but the 4f levels that are left out, above all Pr's and Tb's, can really lie inside a wide gap, and make the real one narrower still."], "structure": {"cell": {"a": 10.895, "b": 11.104, "c": 5.114}, "sites": [["Sr", "4e", 0, 0.161, 0], ["Dy", "4d", 0.3408, 0, 0.0276], ["Al", "4c", 0.25, 0.25, 0.5], ["Al", "4d", 0.15, 0, 0.47], ["Al", "4e", 0, 0.3602, 0.55], ["O", "2a", 0, 0, 0.3582], ["O", "2b", 0, 0.5, 0.7135], ["O", "4d", 0.1629, 0, 0.8055], ["O", "4e", 0, 0.3747, 0.2107], ["O", "8f", 0.1257, 0.2898, 0.6958], ["O", "8f", 0.2208, 0.1219, 0.3031]], "relaxed_in": "r²SCAN", "starting_structure": "a guess, made by putting other elements into another crystal's structure, and relaxing or resizing it with learned potentials"}, "values": {"refractive_index_at_long_wavelengths": 1.71, "electronic_permittivity": 2.93, "refractive_index_at_589_nm": 1.73, "refractive_index_at_589_nm_by_polarisation": {"along a": 1.74, "along b": 1.72, "along c": 1.72}, "birefringence_at_long_wavelengths": 0.024, "birefringence_at_589_nm": 0.025, "abbe_number": 57, "onset_of_direct_absorption_at_1_per_μm_eV": 6.21, "onset_above_band_gap_eV": 0.3, "onset_of_direct_absorption_at_10_per_μm_eV": 7.1, "direct_absorption_at_589_nm_per_μm": 0, "efficiency_of_an_ideal_solar_cell_0.5_μm_thick_by_direct_absorption_percent": 0.0}, "ground_state": {"method": "r²SCAN", "program": "our DFT code", "energy_above_hull_meV_per_atom": 23, "magnetic_order_without_4f_moments": "none"}, "notes_on_the_results": {"notes": ["Every transition is moved up by 1.01 eV, which makes the least direct gap 6.13 eV, as in HSE06. The band gap in HSE06 is 5.91 eV, and without phonons nothing is absorbed between the two.", "The transition across r²SCAN's least direct gap, at Γ, is allowed: its Kane energy 2|p|²/m is 1.60 eV, as a mean over polarisations (0.00 along a, 4.8 along b and 0.00 along c).", "Some polarisation reaches 1 per μm at 6.14 eV, and at 6.50 eV all of them do, a spread of 0.36 eV. By axis, it is first reached at 6.33 eV along a, 6.14 eV along b and 6.50 eV along c.", "Up to 13 eV, the mean ε₂, smoothed by 0.1 eV, has a peak of 4.0 at 10.0 eV.", "The onsets share the error of HSE06's gap. In our tests on crystals other than halides to which it gave 4 to 6 eV, HSE06 missed 14 measured band gaps by 0.4 eV on average, nearly always too narrow, and 28 edges of absorption by as much, either way."]}, "run_times": {"this_property": ["Our DFT code, HSE06 single point with band energies (24 atoms, 16 k-points, bands at 1 k-point): 43 s on 16 vCPUs (AMD EPYC).", "Our DFT code, r²SCAN single point with independent-particle optics (24 atoms, 54 k-points, 161 bands, k·p interpolation between the k-points): 1.7 min on 4 vCPUs (AMD EPYC).", "Our DFT code, r²SCAN single point with independent-particle optics (24 atoms, 54 k-points, 1 k-point for the optics, 64 empty bands): 24 s on 4 vCPUs (AMD EPYC).", "Together these used 20 vCPU-minutes."]}}